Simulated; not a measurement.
{"title": "Ordered monolayers of R–C≡CH (R = octadecyl) on bare Rh(111)", "method": "Plane-wave PAW DFT in VASP 6.6.1, at 0 K with no vibrations. rev-vdW-DF2 relaxed the structures, and r²SCAN+rVV10, optB88-vdW and BEEF-vdW are single points on those. The three vdW-DFs use VASP's recommended PAW datasets at 500 eV, and r²SCAN+rVV10 harder ones at 600 eV. The single points have real-space projectors, a dipole correction and on a metal a finer mesh of k-points than the relaxations. Smearing is Gaussian, of 0.15 eV on a metal and otherwise 0.03, and energies are extrapolated to none. At each density, rigid molecules with extended chains were packed from random starts, the learned potential PET-MAD-S with D3 relaxed and varied the best of those, and DFT relaxed the lowest few. The free molecule is the lowest of up to four conformers, with its chain extended.", "known_errors": "This kind of calculation missed our marks against measured monolayers, each of which was compared at its measured density, or else at the one with the lowest energy per molecule. For 33 layers the change of work function was off by 0.5 to 0.6 eV (69 to 87%, by the functional), mostly too negative, which is about as poor as guessing one value. Only 8 of those were measured from a clean face, and there rev-vdW-DF2 was off by 0.4 eV (56%). The tilts of 22 were off by 23° (109%), mostly too large. The thicknesses of 13 were off by 18%, and the densities of 18 by 19%, both mostly too small. The energies are unchecked. A second, harder search of 55 random layers found a packing over 0.1 eV lower for 3 of them, by up to 0.3 eV (16%). It moved their changes of work function, which depend strongly on the packing, by about 0.14 eV (12%) on average, and by up to 1.6 eV. Finer k-points moved 16 layers' energies by at most 0.02 eV (0.3% on average). The layer is a perfect crystal with at most three molecules in its cell, on a flat face. So small a cell can space the heads unevenly, which overstates a layer's crowding. A real layer has disordered chains, domains and pinholes, and may rebuild the face, as thiolates do on Cu, Ag and Au by binding adatoms. The search started from the stated form of the head, with acidic protons free to move, so another form may be lower. No barrier to forming the layer, or to its falling apart, was calculated. The energies leave out the entropy that a gas loses on binding, and any solvent, so they don't by themselves say which density forms. ", "face": {"name": "bare Rh(111)", "made": "The slab was cut from the bulk crystal, with 4 atomic layers. The lowest 2 are held at the bulk's places. It keeps the lattice constants of r²SCAN+rVV10, and was relaxed again in each layer's own cell.", "caveat": "In r²SCAN+rVV10 this slab is slightly lower with weak magnetic moments, which are probably an artefact of the functional."}, "molecule": {"formula": "C₂₀H₃₈", "smiles": "C#CCCCCCCCCCCCCCCCCCC", "R": "octadecyl"}, "equation": "R–C≡CH → RCC* + ½ H₂", "notation": "* marks what is on the face, and a negative energy is downhill from the clean face and the gas. A tilt is from the face's normal, and the thickness runs from the clean face's highest atom to each molecule's highest, both other than H, and is averaged over the cell's molecules. The change of work function is that of the vacuum level over the face, against that under the slab.", "layers": [{"molecules_per_nm²": 5.36, "area_per_molecule_Å²": 18.6, "molecules_in_the_cell": 1, "k_points": "10×10", "energy_of_the_equation_per_molecule_eV": {"rev-vdW-DF2": -3.39, "r²SCAN+rVV10": -3.57, "optB88-vdW": -3.84, "BEEF-vdW": -2.76}, "energy_per_area_in_rev-vdW-DF2_eV_per_nm²": -18.2, "change_of_work_function_eV": {"rev-vdW-DF2": -1.58, "r²SCAN+rVV10": -1.5, "optB88-vdW": -1.54, "BEEF-vdW": -1.39}, "work_function_of_the_clean_slab_eV": {"rev-vdW-DF2": 5.46, "r²SCAN+rVV10": 5.25, "optB88-vdW": 5.46, "BEEF-vdW": 5.37}, "tilt_of_each_tail_degrees": [2], "thickness_Å": 24.8, "gauche_bonds_within_the_cell's_tails": 0, "each_molecule's_bonds_to_the_face_Å": ["C–Rh 1.96, C–Rh 2.02, C–Rh 2.04, C–Rh 2.13, C–Rh 2.14"], "packings_relaxed_with_the_potential": 51, "DFT's_other_packings_above_it_eV_per_molecule": [0.02, 0.27]}, {"molecules_per_nm²": 4.6, "area_per_molecule_Å²": 21.7, "molecules_in_the_cell": 2, "k_points": "5×9", "energy_of_the_equation_per_molecule_eV": {"rev-vdW-DF2": -3.51, "r²SCAN+rVV10": -3.73, "optB88-vdW": -3.98, "BEEF-vdW": -2.68}, "energy_per_area_in_rev-vdW-DF2_eV_per_nm²": -16.1, "change_of_work_function_eV": {"rev-vdW-DF2": -1.46, "r²SCAN+rVV10": -1.39, "optB88-vdW": -1.41, "BEEF-vdW": -1.28}, "work_function_of_the_clean_slab_eV": {"rev-vdW-DF2": 5.46, "r²SCAN+rVV10": 5.25, "optB88-vdW": 5.46, "BEEF-vdW": 5.36}, "tilt_of_each_tail_degrees": [36, 36], "thickness_Å": 20.6, "gauche_bonds_within_the_cell's_tails": 0, "each_molecule's_bonds_to_the_face_Å": ["C–Rh 1.96, C–Rh 2.01, C–Rh 2.06, C–Rh 2.11, C–Rh 2.16, C–Rh 2.65", "C–Rh 1.97, C–Rh 2.04, C–Rh 2.08, C–Rh 2.10, C–Rh 2.14"], "packings_relaxed_with_the_potential": 80, "DFT's_other_packings_above_it_eV_per_molecule": [0.01, 0.02]}, {"molecules_per_nm²": 4.02, "area_per_molecule_Å²": 24.9, "molecules_in_the_cell": 1, "k_points": "9×9", "energy_of_the_equation_per_molecule_eV": {"rev-vdW-DF2": -3.57, "r²SCAN+rVV10": -3.85, "optB88-vdW": -4.0, "BEEF-vdW": -2.63}, "energy_per_area_in_rev-vdW-DF2_eV_per_nm²": -14.3, "change_of_work_function_eV": {"rev-vdW-DF2": -1.49, "r²SCAN+rVV10": -1.45, "optB88-vdW": -1.46, "BEEF-vdW": -1.33}, "work_function_of_the_clean_slab_eV": {"rev-vdW-DF2": 5.47, "r²SCAN+rVV10": 5.24, "optB88-vdW": 5.45, "BEEF-vdW": 5.35}, "tilt_of_each_tail_degrees": [46], "thickness_Å": 17.8, "gauche_bonds_within_the_cell's_tails": 0, "each_molecule's_bonds_to_the_face_Å": ["C–Rh 1.91, C–Rh 2.10, C–Rh 2.14, C–Rh 2.14, C–Rh 2.19"], "packings_relaxed_with_the_potential": 62, "DFT's_other_packings_above_it_eV_per_molecule": [0.06, 0.13]}], "between_the_densities": {"molecules_per_nm²_with_the_lowest_energy_per_molecule": {"rev-vdW-DF2": 4.02, "r²SCAN+rVV10": 4.02, "optB88-vdW": 4.02, "BEEF-vdW": 5.36}, "one_density_is_within_0.05_eV_of_the_lowest_in_every_method": false, "energy_of_each_added_molecule_eV": {"from 4.02 to 4.60 per nm²": {"rev-vdW-DF2": -3.1, "r²SCAN+rVV10": -2.9, "optB88-vdW": -3.8, "BEEF-vdW": -3.0}, "from 4.60 to 5.36 per nm²": {"rev-vdW-DF2": -2.6, "r²SCAN+rVV10": -2.6, "optB88-vdW": -3.0, "BEEF-vdW": -3.3}}, "note": "An added molecule's energy is a small difference between two layers, which magnifies their errors several times."}, "structure_of_one_layer": {"molecules_per_nm²": 4.6, "cell_Å": [[-6.696, -6.959, 0.0], [4.018, -2.32, 0.0], [0.0, 0.0, 54.0]], "atoms_Å": ["Rh 2.68 -3.09 1.00 held", "Rh 0.00 -1.55 3.19 held", "Rh 1.35 -2.33 5.36", "Rh 2.66 -3.08 7.96", "Rh 0.00 -3.09 1.00 held", "Rh 1.34 -3.87 3.19 held", "Rh -1.32 -2.31 5.36", "Rh -0.12 -3.09 7.57", "Rh -2.68 -7.73 1.00 held", "Rh -5.36 -6.19 3.19 held", "Rh -4.01 -6.97 5.34", "Rh -2.70 -7.73 7.51", "Rh 1.34 -0.77 1.00 held", "Rh 2.68 -1.55 3.19 held", "Rh -0.01 -0.01 5.36", "Rh 1.33 -0.68 7.54", "Rh -1.34 -5.41 1.00 held", "Rh 0.00 -6.19 3.19 held", "Rh -2.66 -4.64 5.37", "Rh -1.43 -5.40 8.06", "Rh -4.02 -5.41 1.00 held", "Rh -2.68 -6.19 3.19 held", "Rh -1.34 -6.95 5.35", "Rh -4.03 -5.45 7.55", "Rh -2.68 -3.09 1.00 held", "Rh -1.34 -3.87 3.19 held", "Rh -0.00 -4.64 5.38", "Rh -2.77 -3.05 7.57", "C -5.55 -9.07 8.87", "C -6.86 -8.89 9.33", "C -7.47 -9.12 10.68", "C -6.79 -10.20 11.52", "C -7.58 -10.45 12.81", "C -7.02 -11.55 13.71", "C -7.95 -11.87 14.87", "C -7.43 -12.92 15.85", "C -8.46 -13.27 16.92", "C -8.00 -14.30 17.95", "C -9.10 -14.64 18.96", "C -8.69 -15.67 20.02", "C -9.81 -15.98 21.00", "C -9.44 -17.01 22.07", "C -10.58 -17.31 23.04", "C -10.21 -18.32 24.12", "C -11.36 -18.63 25.08", "C -10.98 -19.62 26.19", "C -12.14 -19.96 27.12", "C -11.76 -20.94 28.23", "H -8.54 -9.35 10.55", "H -7.44 -8.15 11.22", "H -6.74 -11.14 10.93", "H -5.75 -9.91 11.75", "H -8.62 -10.71 12.54", "H -7.65 -9.51 13.38", "H -6.02 -11.25 14.09", "H -6.85 -12.47 13.11", "H -8.93 -12.20 14.47", "H -8.17 -10.93 15.43", "H -7.15 -13.84 15.29", "H -6.50 -12.56 16.33", "H -9.38 -13.64 16.42", "H -8.77 -12.34 17.45", "H -7.11 -13.92 18.48", "H -7.68 -15.23 17.43", "H -9.42 -13.71 19.47", "H -9.99 -15.01 18.42", "H -7.81 -15.29 20.57", "H -8.36 -16.60 19.52", "H -10.70 -16.35 20.44", "H -10.14 -15.04 21.49", "H -8.56 -16.63 22.64", "H -9.10 -17.94 21.58", "H -10.91 -16.37 23.52", "H -11.45 -17.69 22.47", "H -9.86 -19.26 23.65", "H -9.34 -17.94 24.70", "H -11.72 -17.69 25.53", "H -12.21 -19.04 24.50", "H -10.58 -20.55 25.74", "H -10.15 -19.19 26.79", "H -12.97 -20.39 26.52", "H -12.54 -19.03 27.56", "H -11.36 -21.88 27.81", "H -10.99 -20.51 28.88", "H -12.63 -21.20 28.86", "C 0.19 -6.26 8.96", "C 0.93 -7.38 9.38", "C 0.90 -8.19 10.64", "C -0.45 -8.24 11.38", "C -0.35 -9.21 12.56", "C -1.56 -9.23 13.50", "C -1.35 -10.21 14.66", "C -2.50 -10.30 15.67", "C -2.21 -11.31 16.78", "C -3.35 -11.50 17.78", "C -3.01 -12.53 18.86", "C -4.15 -12.81 19.84", "C -3.78 -13.84 20.91", "C -4.91 -14.15 21.89", "C -4.53 -15.17 22.95", "C -5.66 -15.50 23.93", "C -5.25 -16.52 24.99", "C -6.37 -16.86 25.97", "C -5.96 -17.87 27.04", "C -7.07 -18.20 28.03", "H 1.67 -7.79 11.32", "H 1.21 -9.22 10.39", "H -0.72 -7.23 11.72", "H -1.24 -8.57 10.68", "H 0.55 -8.96 13.16", "H -0.18 -10.23 12.17", "H -2.47 -9.50 12.94", "H -1.74 -8.21 13.91", "H -0.42 -9.94 15.20", "H -1.16 -11.22 14.24", "H -2.68 -9.30 16.11", "H -3.43 -10.58 15.15", "H -1.29 -10.99 17.32", "H -1.96 -12.29 16.32", "H -4.26 -11.82 17.24", "H -3.60 -10.53 18.25", "H -2.71 -13.48 18.38", "H -2.12 -12.19 19.42", "H -5.04 -13.16 19.28", "H -4.45 -11.86 20.33", "H -2.90 -13.47 21.48", "H -3.45 -14.77 20.42", "H -5.79 -14.52 21.32", "H -5.24 -13.21 22.38", "H -4.18 -16.10 22.46", "H -3.65 -14.79 23.52", "H -6.01 -14.57 24.42", "H -6.53 -15.89 23.36", "H -4.90 -17.45 24.50", "H -4.38 -16.13 25.56", "H -6.73 -15.94 26.46", "H -7.24 -17.26 25.41", "H -5.08 -17.48 27.59", "H -5.61 -18.80 26.55", "H -7.39 -17.30 28.58", "H -7.96 -18.61 27.51", "H -6.75 -18.95 28.77"]}, "run_times": ["rev-vdW-DF2 relaxation of a molecule in VASP, with the learned potential PET-MAD-S choosing the steps (58 atoms): 592 s on 32 vCPUs (AMD EPYC).", "single points of a molecule in VASP, in rev-vdW-DF2, optB88-vdW, BEEF-vdW (58 atoms): 453 s on 32 vCPUs (Intel Xeon).", "single points of a molecule in VASP, in r²SCAN+rVV10 (58 atoms): 410 s on 32 vCPUs (AMD EPYC).", "rev-vdW-DF2 relaxation of a molecule in VASP, with the learned potential PET-MAD-S choosing the steps (2 atoms): 160 s on 8 vCPUs (AMD EPYC).", "single points of a molecule in VASP, in rev-vdW-DF2, optB88-vdW, BEEF-vdW (2 atoms): 206 s on 8 vCPUs (AMD EPYC).", "single points of a molecule in VASP, in r²SCAN+rVV10 (2 atoms): 183 s on 8 vCPUs (AMD EPYC).", "search over packings with the learned potential PET-MAD-S and D3, 2 runs (69 to 73 atoms): 431 to 491 s each on 16 vCPUs (AMD EPYC).", "rev-vdW-DF2 relaxation in VASP, with the learned potential PET-MAD-S choosing the steps, 9 runs (69 to 142 atoms): 1,427 to 7,401 s each on 32 vCPUs (AMD EPYC, Intel Xeon).", "rev-vdW-DF2 relaxation in VASP, with the learned potential PET-MAD-S choosing the steps, 7 runs (12 to 28 atoms): 1,045 to 4,828 s each on 16 vCPUs (AMD EPYC, Intel Xeon).", "single points in VASP, in rev-vdW-DF2, optB88-vdW, BEEF-vdW, 4 runs (69 to 142 atoms): 2,849 to 9,120 s each on 32 vCPUs (AMD EPYC, Intel Xeon).", "single points in VASP, in r²SCAN+rVV10, 6 runs (12 to 142 atoms): 2,368 to 14,581 s each on 32 vCPUs (AMD EPYC, Intel Xeon).", "single points in VASP, in rev-vdW-DF2, with spin, 3 runs (69 to 142 atoms): 1,251 to 3,340 s each on 32 vCPUs (AMD EPYC).", "single points in VASP, in rev-vdW-DF2, optB88-vdW, BEEF-vdW, 4 runs (12 to 28 atoms): 2,622 to 5,908 s each on 16 vCPUs (AMD EPYC, Intel Xeon).", "search over packings with the learned potential PET-MAD-S and D3 (142 atoms): 740 s on 32 vCPUs (AMD EPYC)."]}